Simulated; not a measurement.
{"formula": "Ba4HfP4", "space_group": "P-43n", "property": "Bader charges", "method": {"name": "r²SCAN+rVV10, with Bader's analysis of the density", "program": "our DFT code", "known_error": "In our tests on over 100 crystals, our DFT code's and VASP's mean charges of an element differed by 0.01 e in the median, and by about 0.3 e at most, in perchlorates, where our DFT code's match a calculation with all the electrons."}, "notes": ["A Bader charge is not an oxidation state: in a salt it's usually smaller, and in an alloy it also counts how the atoms share the space.", "Our own script averages the atoms' charges, and gives any maximum of the density on a bond between two like atoms of a non-metal or metalloid to those atoms.", "The values leave out spin–orbit coupling.", "The remaining notes are on the crystal's structure and ground state.", "The gap in r²SCAN+rVV10 is typically 20 to 30% too narrow, by our tests."], "structure": {"cell": {"a": 13.317}, "sites": [["Ba", "8e", 0.1511, 0.1511, 0.1511], ["Ba", "24i", 0.0895, 0.3492, 0.8621], ["Hf", "2a", 0, 0, 0], ["Hf", "6c", 0.25, 0.5, 0], ["P", "8e", 0.3921, 0.3921, 0.3921], ["P", "24i", 0.1066, 0.3529, 0.6145]], "relaxed_in": "r²SCAN+rVV10", "starting_structure": "a guess, made by putting other elements into another crystal's structure, and relaxing or resizing it with learned potentials"}, "values": {"mean_charges_e": {"Ba": 1.35, "Hf": 1.68, "P": -1.77}, "mean_basin_volumes_Å3": {"Ba": 29.7, "Hf": 15.1, "P": 40.3}}, "ground_state": {"method": "r²SCAN+rVV10", "program": "our DFT code", "energy_above_hull_meV_per_atom": 0, "magnetic_order": "none"}, "run_times": {"this_property": ["Our DFT code, r²SCAN+rVV10 single point with Bader charges (72 atoms, 3×3×3 k-mesh): 63 s on 16 vCPUs (AMD EPYC)."]}}